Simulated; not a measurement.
{"series": "Wet etching by HO₂⁻, as an oxidant, with 2 further water molecules: Si(GeH₃)–GeH₃, with H or OH on the centre", "what_changes": "the number of OH groups on the centre", "about": "These values are gathered from the members' own records, and the series may have further members that aren't given here. A pair of members is compared in the methods that have both. The methods disagree on it if two put it in opposite orders, each by more than any stated margin, and it's otherwise too close to tell if one is within that margin. Signs are counted likewise. A percentage is null where the mean size is within the margin. Agreement between methods doesn't show that they're right.", "quantities": [{"quantity": "the free-energy barrier at 25 °C, in kJ/mol, as the largest rise from the separate reactants, their complex or an intermediate", "methods_and_checks": ["Each cluster is a free molecule, whose name gives the bond that breaks after a dash, or as atoms 1 and 2 of its SMILES, and one step's rate isn't a film's etch rate. The functionals' values are def2-TZVPD single points by PySCF 2.15.1, in SMD water unless another continuum is named, on B3LYP-D4's structures, which a learned potential proposed, and with B3LYP-D4's vibrations. Any CCSD(T) is Psi4 1.11's DLPNO, with MP2's correction to the basis limit and ωB97M-V's solvation. The separate reactants are the cluster alone, and the etchant with its waters, each at 1 mol/L but for water, which is pure. Every method's barrier is along the path whose top is the lowest found by ωB97M-V, though it may start from a minimum beside that path, and every method's highest free energy is on that same path, which needn't be the lowest by the other methods. These calculations missed their check against measurements. ωB97M-V's barriers are 13 kJ/mol (17%) off on average for molecules in water, and order 49 of 53 clearly different pairs rightly, but its differences are about as far off as the measured ones are large. Against films' etch rates it's 27 kJ/mol (30%) off for Si, Ge and their compounds, and 44 (54%) too low for metals' oxides. It orders only 24 of 35 clear pairs of films rightly, and wrongly makes nitride faster than silica in dilute HF, and Ge slower than Si in H₂O₂.", "In our oxidations by peroxides, ωB97M-V is on average 14 kJ/mol (about 12% of the barrier) above CCSD(T) at 100 highest saddles whose O–O is over 1.7 Å, by up to 49, but on average level with it at 292 shorter ones. So a barrier with a long O–O is probably too high, and its choice between two mechanisms with unlike O–O lengths is unreliable.", "The products' complex is the lowest oxidised form that was found, which may lie further steps beyond the last saddle."], "members": [{"member": "SiH₂(GeH₃)–GeH₃", "note": "Oxidation in several steps.", "ωB97M-V": 54.0, "PBE0-D3(BJ)": 46.8, "r²SCAN-D4": 32.6, "LC-ωPBE-D3(BJ)": 79.0, "ωB97M-V in C-PCM": 41.8}, {"member": "Si(GeH₃)(OH)₂–GeH₃", "note": "Oxidation in several steps. Its record lists a doubt.", "ωB97M-V": 29.7, "PBE0-D3(BJ)": 35.9, "r²SCAN-D4": 37.0, "LC-ωPBE-D3(BJ)": 40.8, "ωB97M-V in C-PCM": 42.8}], "agreement": {"margin": 4.0, "all methods": {"on_each_member's_sign": {"agree": 2, "disagree": 0}, "on_each_pair's_order": {"agree": 0, "disagree": 1}}, "PBE0-D3(BJ) against ωB97M-V": {"on_each_member's_sign": {"agree": 2, "disagree": 0}, "on_each_pair's_order": {"agree": 1, "disagree": 0}, "mean_difference": -0.5, "mean_absolute_difference_as_percent_of_the_mean_size": 16.0, "mean_absolute_difference_in_changes_between_members_as_percent_of_their_mean_size": 55.1}, "r²SCAN-D4 against ωB97M-V": {"on_each_member's_sign": {"agree": 2, "disagree": 0}, "on_each_pair's_order": {"agree": 0, "disagree": 1}, "mean_difference": -7.05, "mean_absolute_difference_as_percent_of_the_mean_size": 34.3, "mean_absolute_difference_in_changes_between_members_as_percent_of_their_mean_size": 118.1}, "LC-ωPBE-D3(BJ) against ωB97M-V": {"on_each_member's_sign": {"agree": 2, "disagree": 0}, "on_each_pair's_order": {"agree": 1, "disagree": 0}, "mean_difference": 18.0, "mean_absolute_difference_as_percent_of_the_mean_size": 43.1, "mean_absolute_difference_in_changes_between_members_as_percent_of_their_mean_size": 57.2}, "ωB97M-V in C-PCM against ωB97M-V": {"on_each_member's_sign": {"agree": 2, "disagree": 0}, "on_each_pair's_order": {"agree": 0, "disagree": 0, "too_close_to_tell": 1}, "mean_difference": 0.45, "mean_absolute_difference_as_percent_of_the_mean_size": 30.2, "mean_absolute_difference_in_changes_between_members_as_percent_of_their_mean_size": 104.1}}}, {"quantity": "the path's highest free energy above the separate reactants at 25 °C, in kJ/mol", "methods_and_checks": ["Each cluster is a free molecule, whose name gives the bond that breaks after a dash, or as atoms 1 and 2 of its SMILES, and one step's rate isn't a film's etch rate. The functionals' values are def2-TZVPD single points by PySCF 2.15.1, in SMD water unless another continuum is named, on B3LYP-D4's structures, which a learned potential proposed, and with B3LYP-D4's vibrations. Any CCSD(T) is Psi4 1.11's DLPNO, with MP2's correction to the basis limit and ωB97M-V's solvation. The separate reactants are the cluster alone, and the etchant with its waters, each at 1 mol/L but for water, which is pure. Every method's barrier is along the path whose top is the lowest found by ωB97M-V, though it may start from a minimum beside that path, and every method's highest free energy is on that same path, which needn't be the lowest by the other methods. These calculations missed their check against measurements. ωB97M-V's barriers are 13 kJ/mol (17%) off on average for molecules in water, and order 49 of 53 clearly different pairs rightly, but its differences are about as far off as the measured ones are large. Against films' etch rates it's 27 kJ/mol (30%) off for Si, Ge and their compounds, and 44 (54%) too low for metals' oxides. It orders only 24 of 35 clear pairs of films rightly, and wrongly makes nitride faster than silica in dilute HF, and Ge slower than Si in H₂O₂.", "In our oxidations by peroxides, ωB97M-V is on average 14 kJ/mol (about 12% of the barrier) above CCSD(T) at 100 highest saddles whose O–O is over 1.7 Å, by up to 49, but on average level with it at 292 shorter ones. So a barrier with a long O–O is probably too high, and its choice between two mechanisms with unlike O–O lengths is unreliable.", "The products' complex is the lowest oxidised form that was found, which may lie further steps beyond the last saddle."], "members": [{"member": "SiH₂(GeH₃)–GeH₃", "ωB97M-V": 54.0, "PBE0-D3(BJ)": 46.8, "r²SCAN-D4": 32.6, "LC-ωPBE-D3(BJ)": 79.0, "ωB97M-V in C-PCM": 41.8}, {"member": "Si(GeH₃)(OH)₂–GeH₃", "ωB97M-V": 24.9, "PBE0-D3(BJ)": 25.9, "r²SCAN-D4": 21.1, "LC-ωPBE-D3(BJ)": 40.8, "ωB97M-V in C-PCM": 25.0}], "agreement": {"margin": 4.0, "all methods": {"on_each_member's_sign": {"agree": 2, "disagree": 0}, "on_each_pair's_order": {"agree": 1, "disagree": 0}}, "PBE0-D3(BJ) against ωB97M-V": {"on_each_member's_sign": {"agree": 2, "disagree": 0}, "on_each_pair's_order": {"agree": 1, "disagree": 0}, "mean_difference": -3.1, "mean_absolute_difference_as_percent_of_the_mean_size": 10.4, "mean_absolute_difference_in_changes_between_members_as_percent_of_their_mean_size": 28.2}, "r²SCAN-D4 against ωB97M-V": {"on_each_member's_sign": {"agree": 2, "disagree": 0}, "on_each_pair's_order": {"agree": 1, "disagree": 0}, "mean_difference": -12.6, "mean_absolute_difference_as_percent_of_the_mean_size": 31.9, "mean_absolute_difference_in_changes_between_members_as_percent_of_their_mean_size": 60.5}, "LC-ωPBE-D3(BJ) against ωB97M-V": {"on_each_member's_sign": {"agree": 2, "disagree": 0}, "on_each_pair's_order": {"agree": 1, "disagree": 0}, "mean_difference": 20.4, "mean_absolute_difference_as_percent_of_the_mean_size": 51.8, "mean_absolute_difference_in_changes_between_members_as_percent_of_their_mean_size": 31.3}, "ωB97M-V in C-PCM against ωB97M-V": {"on_each_member's_sign": {"agree": 2, "disagree": 0}, "on_each_pair's_order": {"agree": 1, "disagree": 0}, "mean_difference": -6.05, "mean_absolute_difference_as_percent_of_the_mean_size": 15.6, "mean_absolute_difference_in_changes_between_members_as_percent_of_their_mean_size": 42.3}}}]}